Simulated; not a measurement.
{"series": "Adsorption of the compounds MCp2 on fluorinated β-Ga₂O₃(010), with 2.9 terminal F and 8.7 bridging F per nm²", "what_changes": "the central atom M", "about": "These values are gathered from the members' own records, and the series may have further members that aren't given here. A pair of members is compared in the methods that have both. The methods disagree on it if two put it in opposite orders, each by more than any stated margin, and it's otherwise too close to tell if one is within that margin. Signs are counted likewise. A percentage is null where the mean size is within the margin. Agreement between methods doesn't show that they're right.", "quantities": [{"quantity": "adsorption energy, in eV", "methods_and_checks": ["Plane-wave PAW DFT, with one adsorbate in a periodic slab's cell. A learned potential proposed the poses, r²SCAN+rVV10 relaxed the best, and the other functionals took its lowest structure, which they relaxed again on metals and left as it was elsewhere, so another form may be lower in them. Each value is for the lowest structure found in which the adsorbate stays whole, counted from the clean slab and the free adsorbate, and is negative for binding. A member that reacted in every start, or in effect in its lowest structure, is missing. Reactions weren't searched for and no barrier was calculated, so a member with no remark on a lower product may be only metastable too. Members can also differ in their cell, as each one's coverage shows, and unlike surfaces in their slab's thickness and in how fully they're ended."], "members": [{"member": "CoCp2", "note": "0.7 per nm²; C bonded to the surface's Ga at 2.05 Å, with 1 Ga–F bond of the slab opened; counted from a metastable form of the clean slab; its class is unchecked against measurements", "r²SCAN+rVV10": -1.99, "rev-vdW-DF2": -1.85, "RPBE-D3": -1.68, "HSE06-D3": -1.8, "ωB97M-V": -1.7}, {"member": "RuCp2", "note": "0.7 per nm²; Ru bonded to the surface's Ga at 2.63 Å, with 2 Ga–F bonds of the slab opened; counted from a metastable form of the clean slab; its class is unchecked against measurements", "r²SCAN+rVV10": -1.59, "rev-vdW-DF2": -1.32, "RPBE-D3": -1.22, "HSE06-D3": -1.45, "ωB97M-V": -1.44}], "agreement": {"margin": 0.05, "all methods": {"on_each_member's_sign": {"agree": 2, "disagree": 0}, "on_each_pair's_order": {"agree": 1, "disagree": 0}}, "rev-vdW-DF2 against r²SCAN+rVV10": {"on_each_member's_sign": {"agree": 2, "disagree": 0}, "on_each_pair's_order": {"agree": 1, "disagree": 0}, "mean_difference": 0.205, "mean_absolute_difference_as_percent_of_the_mean_size": 11.5, "mean_absolute_difference_in_changes_between_members_as_percent_of_their_mean_size": 32.5}, "RPBE-D3 against r²SCAN+rVV10": {"on_each_member's_sign": {"agree": 2, "disagree": 0}, "on_each_pair's_order": {"agree": 1, "disagree": 0}, "mean_difference": 0.34, "mean_absolute_difference_as_percent_of_the_mean_size": 19.0, "mean_absolute_difference_in_changes_between_members_as_percent_of_their_mean_size": 15.0}, "HSE06-D3 against r²SCAN+rVV10": {"on_each_member's_sign": {"agree": 2, "disagree": 0}, "on_each_pair's_order": {"agree": 1, "disagree": 0}, "mean_difference": 0.165, "mean_absolute_difference_as_percent_of_the_mean_size": 9.2, "mean_absolute_difference_in_changes_between_members_as_percent_of_their_mean_size": 12.5}, "ωB97M-V against r²SCAN+rVV10": {"on_each_member's_sign": {"agree": 2, "disagree": 0}, "on_each_pair's_order": {"agree": 1, "disagree": 0}, "mean_difference": 0.22, "mean_absolute_difference_as_percent_of_the_mean_size": 12.3, "mean_absolute_difference_in_changes_between_members_as_percent_of_their_mean_size": 35.0}}}]}